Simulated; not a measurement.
{"formula": "Zr2PdAl3", "space_group": "R-3m", "property": "plasma frequency and Fermi velocity", "method": {"name": "r²SCAN", "program": "The DFT code and BoltzTraP2 26.3.1", "known_error": "In our tests on 28 metals, its plasma frequencies missed the measured ones by 13% in the median and were mostly too high, most of all in the magnets Fe and FeSn, at 1.7 and 2.6 times the measured."}, "notes": ["BoltzTraP2 interpolated the bands from 580 irreducible k-points. The sums over the Fermi surface are at 300 K, without spin–orbit coupling. The plasma frequency is Drude's, unscreened. All electrons are taken to have one mean free path λ, which isn't calculated. Correlations that make electrons heavier are left out.", "These are the figures of the magnetic order that is given, and can change much with that order.", "The remaining notes are on the crystal's structure and ground state.", "r²SCAN can give a metal moments that are too large, or that the real one lacks, and can choose the wrong order."], "structure": {"cell": {"a": 5.361, "c": 12.569}, "sites": [["Zr", "6c", 0, 0, 0.3775], ["Pd", "3a", 0, 0, 0], ["Al", "9d", 0.5, 0, 0.5]], "relaxed_in": "r²SCAN", "starting_structure": "a guess, made by putting other elements into another crystal's structure, and relaxing or resizing it with learned potentials"}, "values": {"plasma_frequency_eV": 3.76, "rms_fermi_velocity_1e5_m_per_s": 4.31, "resistivity_times_mean_free_path_1e-16_ohm_m2": 15.9, "lowest_plasma_frequency_eV": 3.72, "highest_plasma_frequency_eV": 3.84, "resistivity_times_mean_free_path_along_best_axis_1e-16_ohm_m2": 15.1, "resistivity_times_mean_free_path_along_worst_axis_1e-16_ohm_m2": 16.3, "spin_polarisation_of_current_percent": -10}, "ground_state": {"method": "r²SCAN", "program": "dft", "energy_above_hull_meV_per_atom": 0, "magnetic_order": "ferromagnetic"}, "notes_on_the_results": {"notes": ["The plasma frequency is 3.72 eV in the ab plane and 3.84 along c, with a root mean square of 3.76.", "The resistivity times λ is 16.3 × 10⁻¹⁶ Ω m² in the ab plane and 15.1 along c, with a harmonic mean of 15.9.", "The mean plasma frequency is 2.52 eV for the majority spin and 2.78 eV for the minority spin, which add in squares. In these sums the two spins have 0.24 and 0.27 states per eV and atom, with root-mean-square velocities of 4.20 and 4.41 × 10⁵ m/s. With one relaxation time, the current's spin polarisation is 10%, in favour of the minority spin."]}, "run_times": {"this_property": ["r²SCAN single point with band energies, 5 runs (6 atoms, 1,024 k-points, spin-polarised): from 11 s (bands at 85 k-points) to 26 s (bands at 580 k-points) on 16 vCPUs (AMD EPYC), summing to 78 s.", "BoltzTraP2, band interpolation and Boltzmann transport, 3 runs (6 atoms): from 6 s (7 bands, 85 irreducible k-points) to 9 s (8 bands, 580 irreducible k-points) on 4 vCPUs (Intel Xeon), summing to 22 s.", "Together these used 22 vCPU-minutes."]}}